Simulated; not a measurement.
{"series": "Diffusion of Ta along the Σ5 (001) twist boundary of metals", "what_changes": "the host", "about": "These values are gathered from the members' own records, and the series may have further members that aren't given here. A pair of members is compared in the methods that have both. The methods disagree on it if two put it in opposite orders, each by more than any stated margin, and it's otherwise too close to tell if one is within that margin. Signs are counted likewise. A percentage is null where the mean size is within the margin. Agreement between methods doesn't show that they're right.", "quantities": [{"quantity": "activation energy in the easiest direction, in eV", "methods_and_checks": ["r²SCAN forms and saddles in the DFT code, from a learned potential's search, with the other methods as single points on those structures, scaled to their own lattices. They're at 0 K, with one defect in a small periodic cell. Each activation energy counts from the lowest state in its own cell, so a boundary that binds the mover can have a higher one than the crystal and still carry more. H, B, C, N and O were made to travel only as interstitials. This sort missed its lab check, of activation energies in metals. Differences between guests in one metal were off by 0.41 eV, or 148% of their measured size. Differences between metals' self-diffusion were off by 0.50 eV, or 54% of their measured size. Most guests' measurements are of the triple product, which includes segregation, and were compared with the route's top over the guest in the perfect crystal. The median of three of our higher-energy boundaries stood for a polycrystal. Each was taken in its easiest direction, though a real polycrystal needs the harder ones too."], "members": [{"member": "Cu (fcc)", "r²SCAN": 0.96, "PBEsol": 0.99, "RPBE": 0.84}, {"member": "Mo (bcc)", "r²SCAN": 2.87, "PBEsol": 2.98, "RPBE": 2.78}, {"member": "Rh (fcc)", "r²SCAN": 1.97, "PBEsol": 2.06, "RPBE": 1.8}, {"member": "Ir (fcc)", "r²SCAN": 2.77, "PBEsol": 2.86, "RPBE": 2.53}], "agreement": {"margin": 0.05, "all methods": {"on_each_member's_sign": {"agree": 4, "disagree": 0}, "on_each_pair's_order": {"agree": 6, "disagree": 0}}, "PBEsol against r²SCAN": {"on_each_member's_sign": {"agree": 4, "disagree": 0}, "on_each_pair's_order": {"agree": 6, "disagree": 0}, "mean_difference": 0.08, "mean_absolute_difference_as_percent_of_the_mean_size": 3.7, "mean_absolute_difference_in_changes_between_members_as_percent_of_their_mean_size": 3.7}, "RPBE against r²SCAN": {"on_each_member's_sign": {"agree": 4, "disagree": 0}, "on_each_pair's_order": {"agree": 6, "disagree": 0}, "mean_difference": -0.155, "mean_absolute_difference_as_percent_of_the_mean_size": 7.2, "mean_absolute_difference_in_changes_between_members_as_percent_of_their_mean_size": 7.7}}}, {"quantity": "segregation energy of the lowest state, in eV (negative where it's bound)", "methods_and_checks": ["r²SCAN forms and saddles in the DFT code, from a learned potential's search, with the other methods as single points on those structures, scaled to their own lattices. They're at 0 K, with one defect in a small periodic cell. Each activation energy counts from the lowest state in its own cell, so a boundary that binds the mover can have a higher one than the crystal and still carry more. H, B, C, N and O were made to travel only as interstitials. This sort missed its lab check, of activation energies in metals. Differences between guests in one metal were off by 0.41 eV, or 148% of their measured size. Differences between metals' self-diffusion were off by 0.50 eV, or 54% of their measured size. Most guests' measurements are of the triple product, which includes segregation, and were compared with the route's top over the guest in the perfect crystal. The median of three of our higher-energy boundaries stood for a polycrystal. Each was taken in its easiest direction, though a real polycrystal needs the harder ones too."], "members": [{"member": "Cu (fcc)", "r²SCAN": -0.49, "PBEsol": -0.49, "RPBE": -0.35}, {"member": "Mo (bcc)", "r²SCAN": -0.06, "PBEsol": -0.04, "RPBE": -0.05}, {"member": "Rh (fcc)", "r²SCAN": -0.18, "PBEsol": -0.19, "RPBE": -0.17}, {"member": "Ir (fcc)", "r²SCAN": -0.24, "PBEsol": -0.24, "RPBE": -0.23}], "agreement": {"margin": 0.05, "all methods": {"on_each_member's_sign": {"agree": 3, "disagree": 0, "too_close_to_tell": 1}, "on_each_pair's_order": {"agree": 5, "disagree": 0, "too_close_to_tell": 1}}, "PBEsol against r²SCAN": {"on_each_member's_sign": {"agree": 3, "disagree": 0, "too_close_to_tell": 1}, "on_each_pair's_order": {"agree": 5, "disagree": 0, "too_close_to_tell": 1}, "mean_difference": 0.0025, "mean_absolute_difference_as_percent_of_the_mean_size": 3.1, "mean_absolute_difference_in_changes_between_members_as_percent_of_their_mean_size": 6.7}, "RPBE against r²SCAN": {"on_each_member's_sign": {"agree": 3, "disagree": 0, "too_close_to_tell": 1}, "on_each_pair's_order": {"agree": 6, "disagree": 0}, "mean_difference": 0.0425, "mean_absolute_difference_as_percent_of_the_mean_size": 17.5, "mean_absolute_difference_in_changes_between_members_as_percent_of_their_mean_size": 28.9}}}, {"quantity": "activation energy in the easiest direction less the perfect crystal's, in eV", "methods_and_checks": ["r²SCAN forms and saddles in the DFT code, from a learned potential's search, with the other methods as single points on those structures, scaled to their own lattices. They're at 0 K, with one defect in a small periodic cell. Each activation energy counts from the lowest state in its own cell, so a boundary that binds the mover can have a higher one than the crystal and still carry more. H, B, C, N and O were made to travel only as interstitials. This sort missed its lab check, of activation energies in metals. Differences between guests in one metal were off by 0.41 eV, or 148% of their measured size. Differences between metals' self-diffusion were off by 0.50 eV, or 54% of their measured size. Most guests' measurements are of the triple product, which includes segregation, and were compared with the route's top over the guest in the perfect crystal. The median of three of our higher-energy boundaries stood for a polycrystal. Each was taken in its easiest direction, though a real polycrystal needs the harder ones too."], "members": [{"member": "Cu (fcc)", "r²SCAN": -0.93, "PBEsol": -0.98, "RPBE": -0.92}, {"member": "Mo (bcc)", "r²SCAN": -1.62, "PBEsol": -1.32, "RPBE": -1.24}, {"member": "Rh (fcc)", "r²SCAN": -1.74, "PBEsol": -1.99, "RPBE": -1.65}, {"member": "Ir (fcc)", "r²SCAN": -1.61, "PBEsol": -1.87, "RPBE": -1.58}], "agreement": {"margin": 0.05, "all methods": {"on_each_member's_sign": {"agree": 4, "disagree": 0}, "on_each_pair's_order": {"agree": 5, "disagree": 0, "too_close_to_tell": 1}}, "PBEsol against r²SCAN": {"on_each_member's_sign": {"agree": 4, "disagree": 0}, "on_each_pair's_order": {"agree": 5, "disagree": 0, "too_close_to_tell": 1}, "mean_difference": -0.065, "mean_absolute_difference_as_percent_of_the_mean_size": 14.6, "mean_absolute_difference_in_changes_between_members_as_percent_of_their_mean_size": 77.0}, "RPBE against r²SCAN": {"on_each_member's_sign": {"agree": 4, "disagree": 0}, "on_each_pair's_order": {"agree": 5, "disagree": 0, "too_close_to_tell": 1}, "mean_difference": 0.128, "mean_absolute_difference_as_percent_of_the_mean_size": 8.6, "mean_absolute_difference_in_changes_between_members_as_percent_of_their_mean_size": 48.0}}}, {"quantity": "activation energy of that mover's dilute flux in the easiest direction less the perfect crystal's, in eV (with the segregation energy counted)", "methods_and_checks": ["r²SCAN forms and saddles in the DFT code, from a learned potential's search, with the other methods as single points on those structures, scaled to their own lattices. They're at 0 K, with one defect in a small periodic cell. Each activation energy counts from the lowest state in its own cell, so a boundary that binds the mover can have a higher one than the crystal and still carry more. H, B, C, N and O were made to travel only as interstitials. This sort missed its lab check, of activation energies in metals. Differences between guests in one metal were off by 0.41 eV, or 148% of their measured size. Differences between metals' self-diffusion were off by 0.50 eV, or 54% of their measured size. Most guests' measurements are of the triple product, which includes segregation, and were compared with the route's top over the guest in the perfect crystal. The median of three of our higher-energy boundaries stood for a polycrystal. Each was taken in its easiest direction, though a real polycrystal needs the harder ones too."], "members": [{"member": "Cu (fcc)", "r²SCAN": -1.41, "PBEsol": -1.47, "RPBE": -1.27}, {"member": "Mo (bcc)", "r²SCAN": -1.68, "PBEsol": -1.36, "RPBE": -1.3}, {"member": "Rh (fcc)", "r²SCAN": -1.93, "PBEsol": -2.19, "RPBE": -1.82}, {"member": "Ir (fcc)", "r²SCAN": -1.85, "PBEsol": -2.11, "RPBE": -1.81}], "agreement": {"margin": 0.05, "all methods": {"on_each_member's_sign": {"agree": 4, "disagree": 0}, "on_each_pair's_order": {"agree": 4, "disagree": 1, "too_close_to_tell": 1}}, "PBEsol against r²SCAN": {"on_each_member's_sign": {"agree": 4, "disagree": 0}, "on_each_pair's_order": {"agree": 5, "disagree": 1}, "mean_difference": -0.065, "mean_absolute_difference_as_percent_of_the_mean_size": 13.1, "mean_absolute_difference_in_changes_between_members_as_percent_of_their_mean_size": 112.1}, "RPBE against r²SCAN": {"on_each_member's_sign": {"agree": 4, "disagree": 0}, "on_each_pair's_order": {"agree": 4, "disagree": 0, "too_close_to_tell": 2}, "mean_difference": 0.167, "mean_absolute_difference_as_percent_of_the_mean_size": 9.8, "mean_absolute_difference_in_changes_between_members_as_percent_of_their_mean_size": 60.7}}}]}